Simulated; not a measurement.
{"film": "amorphous In–Zn oxide (In:Zn = 1:3)", "defect": "an oxygen vacancy", "series": "Oxygen vacancies in amorphous In–Zn oxide (In:Zn = 1:3), from site to site", "method": "Plane-wave PAW DFT in our DFT code, at the one k-point (¼, ¼, ¼) and at the film's own fixed lattice. r²SCAN found the structures, with the middle of a smooth cutoff at 330 eV in the searches and then at 540 eV. HSE06, DD-PBE0 and HISS are single points at those structures, at 510 eV. DD-PBE0 has 1/ε∞ = 0.252 of exact exchange, by the film's calculated ε∞, and HISS is a double range-separated hybrid. An even number of electrons was relaxed without spin, and then tested for a lower magnetic state in r²SCAN, but in the hybrids only at saddles with a narrow gap. \"HSE06, relaxed\" is no single point, but has each structure converged again in HSE06. At each charge DFT relaxed starting structures about the site, and for a full shell that stayed there a learned potential proposed more. The lowest form at the site was taken, which needn't be the lowest in the cell. Where hops were searched, it then settled, step by step, into any lower minimum that it reaches with its electrons kept, either over less than 0.2 eV or, if that minimum is no hop away, by a way no higher than its lowest hop. Values are for the settled form unless they say otherwise. A vacancy lies at that O site of the perfect film which is left over when all O are matched to those by the least movement, so it can move while trapped electrons stay on some of the same metals. An ionised one often settles at another site, and its main level then includes that move. Annealing, which wasn't done, would let an ionised one find lower sites and the glass close up further about it, and so raise its levels. A hop moves an O or H by over 1.5 Å to another site, or changes what an H is bonded to. It keeps any trapped electrons at every minimum and saddle on its way, and in r²SCAN has a barrier back of at least 0.15 eV. Its barrier is r²SCAN's highest saddle over the start, with no zero-point energy or correction for images. Where it has several, those within 0.1 eV of that one were tested too, and some lower ones, as where its prefactor is large. Its rate adds the waiting time over any of them that lengthens the wait by a quarter or more in some method. An untested one may still be the slowest. A rate is along that one way, and counts no time in any minimum but the start. A hop's end may fall further. A single hop may be undone, so these aren't the activation energies of diffusion. Climbing-image nudged elastic bands (NEBs) ran towards the likeliest neighbouring minima. A saddle was sought at each hump, and any that converged was relaxed down both sides, until saddles, or NEBs with no hump, joined the two ends, or a few rounds had run. The lowest hops found are given, with each sort of end in turn. Rates are from harmonic transition-state theory with quantum modes and no thermal expansion, times Skodje and Truhlar's tunnelling factor for a parabolic barrier. A prefactor is one saddle's rate divided by exp(−barrier/kT), so it includes the zero-point energy, which the barrier leaves out. Every method's rate has r²SCAN's prefactor, in which any other mode within 15 cm⁻¹ of zero counts as 15. The modes are the whole cell's, at the lower cutoff. Structures and charges are r²SCAN's. In, Ga and Zn count as bonded to O within 2.65, 2.35 and 2.5 Å, and to H within 2.45, 2.2 and 2.25. A bond to O is broken or made if it passes that by 0.15 Å on both sides. Coordinates are in Å from the O, the vacant site, the H or the middle of two H.", "film's_making": "The film is modelled by 7 cubic, periodic and stoichiometric cells of 153 atoms, with no surface and no hydrogen of their own. A learned potential cooled each from a melt, at 30 K/ps from 1,900 to 700 K, at no pressure. Most compositions were cooled more slowly, but those like this one then tend to crystallise. 3 more of this film's cells were dropped for beginning to crystallise. r²SCAN relaxed the cells to zero pressure, though a cube keeps a shear stress of about 1 GPa, and aged them: it put a vacancy (neutral, and +2) or a proton at each O, or a hydride beside each metal atom, relaxed, undid that and relaxed again, and kept any form that was over 0.04 eV lower with no O–O or metal–metal bond. A wider search can still find lower ones. A sputtered or ALD film isn't made so, and its structure may differ.", "known_errors": "At 34 sites r²SCAN's search was repeated with twice the effort and another seed. Of their 50 lowest barriers, 37 stayed within 0.05 eV. The rest moved by a median of 24%, and three several-fold, mostly as the defect began in another form. At the full cutoff and with opposite finite differences, 12 hops' r²SCAN prefactors moved by 0.08 of a decade (root mean square; 20%), but the harmonic approximation itself wasn't tested. Converged again in cells eight times as large, in r²SCAN at the lower cutoff, 61 barriers moved by 0.10 eV (root mean square; 12% of their mean), and most where the defect rearranges the film widely. Nine more had saddles whose filled level lay over r²SCAN's conduction edge or within 0.3 eV of it, and at least four of those ionised. Even with their electrons kept at the defect, the nine fell by 25% on average (17% in HSE06 at those structures), and two by over 75%. At the same structures, 31 r²SCAN barriers differed in VASP by 0.05 eV (root mean square; 6%). Against the RPA at the same structures, 36 barriers of defects with H were on average 12% lower in r²SCAN, and 7 to 8% in HSE06 and DD-PBE0, while HISS's scattered by 12%. For 24 of bare vacancies, the root mean square difference was 5% in HSE06 and DD-PBE0, 10% in r²SCAN and 14% in HISS. ", "lab_check": "We found no measured barrier or rate that is known to be this defect's, so these values are unchecked. Models of films' anneals and transistors' drift that were built on like calculations have missed their tests against measurements.", "cell": {"atoms": "In18 Zn54 O81", "side_Å": 12.27, "film's_density_g/cm³": 6.03}, "site": "cell 2, site 141 (InZn3), an O that was chosen at random, apart from its cell's others", "charges": [{"charge": "+2", "start": {"vacant_O_site_in_the_perfect_film,_which_isn't_the_chosen_one": {"its_metals_(and_how_many_O_each_has)": "Zn at 1.92 Å (4 O), In at 2.23 Å (6 O), In at 2.24 Å (5 O), In at 2.38 Å (6 O)", "Bader_charge_e": -1.28, "electron's_potential_energy_over_the_mean_at_O_eV": 0.01}}, "search": "29 relaxations at neighbouring places, 62 NEBs and 78 saddles, after pooling with another search in this cell", "hops": [{"hop": "the vacancy moves", "saddles_on_the_way": 3, "at_the_highest": "a rearrangement on the way", "film's_change": {"furthest_move": "Zn by 1.91 Å", "move_over_0.5_Å": "4 Zn, 2 O and 1 In", "bonds_broken": "2 In–O and 8 Zn–O", "bonds_made": "3 In–O and 10 Zn–O"}, "saddle": {"its_unstable_mode_moves_most": "Zn", "moving_O's_metals": "Zn at 1.94 Å (4 O), In at 2.09 Å (5 O), In at 2.22 Å (6 O), Zn at 2.38 Å (5 O)", "atoms_within_3.5_Å_of_the_moving_O_xyz": "O 0.00 0.00 0.00; Zn 0.64 -1.51 -1.03; In -1.07 0.05 1.79; In 1.06 1.95 0.01; Zn -1.65 -0.18 -1.71; Zn 2.16 -0.97 1.25; O -0.56 2.19 1.53; O 0.05 -0.64 -2.72; O -2.75 0.83 -0.41; O 2.58 0.84 1.10; O 2.51 -0.98 -1.35; O 0.62 -0.11 3.08; O -2.39 -1.61 1.39; Zn -1.83 2.67 -0.03; O -0.13 -3.20 -0.51; O -0.31 3.10 -1.22; O 2.47 1.84 -1.60"}, "end": {"metals_about_the_emptied_site": "InZn3"}, "end_over_the_start_eV": {"r²SCAN": 0.08, "HSE06": 0.07, "DD-PBE0": 0.07, "HISS": 0.0, "HSE06, relaxed": 0.08}, "barrier_eV": {"r²SCAN": 0.5, "HSE06": 0.6, "DD-PBE0": 0.6, "HISS": 0.68, "HSE06, relaxed": 0.6}, "barrier's_range_across_methods": {"eV": 0.18, "percent_of_their_mean": 31}, "notes": ["It has no rates, as the start or the saddle has another imaginary mode, or the saddle none."]}, {"hop": "the vacancy moves", "saddles_on_the_way": 3, "film's_change": {"furthest_move": "O by 1.97 Å", "move_over_0.5_Å": "4 O and 4 Zn", "bonds_broken": "2 In–O and 8 Zn–O", "bonds_made": "2 In–O and 5 Zn–O"}, "saddle": {"its_unstable_mode_moves_most": "Zn", "moving_O's_metals": "Zn at 1.86 Å (4 O), Zn at 1.98 Å (4 O), In at 2.04 Å (6 O)", "atoms_within_3.5_Å_of_the_moving_O_xyz": "O 0.00 0.00 0.00; Zn -1.27 -1.37 -0.02; Zn 1.51 -0.05 -1.27; In 0.12 2.01 0.35; Zn 2.46 -0.05 1.27; O 1.46 1.84 -1.51; O 0.01 -2.84 -0.17; O 1.87 1.66 1.59; O -1.45 1.78 1.92; O 2.78 -1.25 -0.21; O 1.15 -1.21 -2.79; O -2.41 -1.17 -1.85", "imaginary_wavenumber_cm⁻¹": 68}, "end": {"metals_about_the_emptied_site": "Zn4"}, "end_over_the_start_eV": {"r²SCAN": 0.69, "HSE06": 0.71, "DD-PBE0": 0.71, "HISS": 0.73, "HSE06, relaxed": 0.71}, "barrier_eV": {"r²SCAN": 0.88, "HSE06": 0.85, "DD-PBE0": 0.85, "HISS": 0.75, "HSE06, relaxed": 0.86}, "barrier's_range_across_methods": {"eV": 0.12, "percent_of_their_mean": 15}, "zero-point_change_eV": 0.05, "rates": {"100 °C": {"prefactor_THz": 0.45, "log10_of_the_rate_per_second": {"r²SCAN": -0.2, "HSE06": 0.1, "DD-PBE0": 0.2, "HISS": 1.5, "HSE06, relaxed": 0.0}, "range_in_decades": 1.6}, "250 °C": {"prefactor_THz": 0.58, "log10_of_the_rate_per_second": {"r²SCAN": 3.3, "HSE06": 3.5, "DD-PBE0": 3.6, "HISS": 4.5, "HSE06, relaxed": 3.4}, "range_in_decades": 1.2}, "400 °C": {"prefactor_THz": 0.66, "log10_of_the_rate_per_second": {"r²SCAN": 5.3, "HSE06": 5.4, "DD-PBE0": 5.5, "HISS": 6.2, "HSE06, relaxed": 5.3}, "range_in_decades": 0.9}}, "notes": ["In HISS there is little or no barrier back, so the end wouldn't last."]}, {"hop": "the vacancy moves", "saddles_on_the_way": 4, "at_the_highest": "a rearrangement on the way", "film's_change": {"furthest_move": "O by 2.22 Å", "move_over_0.5_Å": "5 O, 5 Zn and 1 In", "bonds_broken": "3 In–O and 6 Zn–O", "bonds_made": "3 In–O and 8 Zn–O"}, "saddle": {"its_unstable_mode_moves_most": "O", "moving_O's_metals": "Zn at 1.89 Å (4 O), Zn at 1.91 Å (4 O), Zn at 1.93 Å (5 O)", "atoms_within_3.5_Å_of_the_moving_O_xyz": "O 0.00 0.00 0.00; Zn -1.05 -0.52 -1.49; Zn -0.96 1.03 1.29; Zn 1.55 -1.12 -0.30; O 0.11 -2.05 -1.96; O -1.46 2.59 0.07; Zn 1.59 0.13 2.51; O 2.80 -0.26 1.04; Zn -2.36 -1.69 0.96; In 0.03 2.66 -1.51; O 1.77 2.49 -0.27; O -2.08 -0.29 2.26; O 0.33 1.61 2.66; Zn 2.95 1.03 -0.48; O 2.57 -0.22 -1.94; O -2.95 -1.02 -1.00; O -1.49 0.73 -2.86; O 1.66 -2.91 0.48; Zn 0.01 -3.41 -0.46", "imaginary_wavenumber_cm⁻¹": 86}, "end": {"metals_about_the_emptied_site": "Zn4"}, "end_over_the_start_eV": {"r²SCAN": 0.74, "HSE06": 0.83, "DD-PBE0": 0.83, "HISS": 0.98, "HSE06, relaxed": 0.83}, "barrier_eV": {"r²SCAN": 1.0, "HSE06": 1.09, "DD-PBE0": 1.09, "HISS": 1.2, "HSE06, relaxed": 1.07}, "barrier's_range_across_methods": {"eV": 0.2, "percent_of_their_mean": 18}, "zero-point_change_eV": -0.05, "other_saddles_that_slow_it": [{"over_r²SCAN's_highest_eV": {"r²SCAN": -0.02, "HSE06": -0.07, "DD-PBE0": -0.07, "HISS": -0.1}, "imaginary_wavenumber_cm⁻¹": 78, "zero-point_change_eV": -0.04, "prefactor_THz": {"100 °C": 5.8, "250 °C": 5.3, "400 °C": 5.1}}], "rates": {"100 °C": {"prefactor_THz": 130.0, "log10_of_the_rate_per_second": {"r²SCAN": -0.4, "HSE06": -1.1, "DD-PBE0": -1.1, "HISS": -2.4, "HSE06, relaxed": -0.8}, "range_in_decades": 1.9}, "250 °C": {"prefactor_THz": 120.0, "log10_of_the_rate_per_second": {"r²SCAN": 3.3, "HSE06": 2.8, "DD-PBE0": 2.8, "HISS": 2.0, "HSE06, relaxed": 3.0}, "range_in_decades": 1.3}, "400 °C": {"prefactor_THz": 120.0, "log10_of_the_rate_per_second": {"r²SCAN": 5.4, "HSE06": 5.0, "DD-PBE0": 5.0, "HISS": 4.4, "HSE06, relaxed": 5.2}, "range_in_decades": 1.0}}, "notes": ["Its rates count the other saddle given too, while the barrier and the prefactor beside them are those of r²SCAN's highest alone. A height over it is from single points at both saddles, as the search left them, with spin tested only at a narrow gap. Relaxed HSE06 takes HSE06's."]}]}, {"charge": "0", "start": {"vacant_O_site_in_the_perfect_film": {"its_metals_(and_how_many_O_each_has)": "Zn at 1.95 Å (4 O), Zn at 1.98 Å (4 O), Zn at 2.01 Å (4 O), In at 2.22 Å (6 O)", "Bader_charge_e": -1.27, "electron's_potential_energy_over_the_mean_at_O_eV": -0.54}, "trapped_electrons": {"of_the_highest_filled_level": "Zn with 3 O has 15% (and gains 0.50 e), Zn with 3 O has 12% (and gains 0.37 e), Zn with 3 O has 8% (and gains 0.20 e)", "closest_of_those_metals": "Zn–Zn at 2.60 Å, against 2.92 in the perfect film"}}, "search": "15 relaxations at neighbouring places, 16 NEBs and 16 saddles", "ionising": "It can give electrons to the conduction band. In r²SCAN the lowest such way found has its top 0.42 eV over the start. That is only an upper bound, and has no rate, since the band lies well over its true edge at this k-point. That way is lower than any hop that was found at this charge, so in r²SCAN it would probably ionise first.", "hops": [{"hop": "the vacancy moves", "saddles_on_the_way": 2, "film's_change": {"furthest_move": "O by 3.35 Å", "move_over_0.5_Å": "2 O and 2 Zn", "bonds_broken": "1 In–O and 5 Zn–O", "bonds_made": "9 Zn–O"}, "saddle": {"its_unstable_mode_moves_most": "O", "moving_O's_metals": "Zn at 1.95 Å (4 O), Zn at 1.96 Å (4 O), In at 2.04 Å (5 O)", "atoms_within_3.5_Å_of_the_moving_O_xyz": "O 0.00 0.00 0.00; Zn 1.09 0.76 1.42; Zn -0.91 -1.24 1.20; In -0.30 0.53 -1.94; Zn -1.40 2.14 0.51; O 0.31 -0.58 2.66; O -0.35 -2.90 0.25; O 0.43 2.60 1.30; O 0.98 2.45 -1.59; Zn -0.99 -2.69 -1.57; O -1.28 -1.23 -2.79; Zn -3.33 0.52 -0.16", "imaginary_wavenumber_cm⁻¹": 157}, "end": {"trapped_electrons": {"of_the_highest_filled_level": "Zn with 3 O has 19% (and gains 0.57 e), Zn with 3 O has 13% (and gains 0.34 e), In with 5 O has 6% (and gains 0.21 e)", "closest_of_those_metals": "Zn–Zn at 2.59 Å, against 3.17 in the perfect film"}, "metals_about_the_emptied_site": "InZn2"}, "end_over_the_start_eV": {"r²SCAN": -0.67, "HSE06": -0.68, "DD-PBE0": -0.67, "HISS": -0.59, "HSE06, relaxed": -0.68}, "barrier_eV": {"r²SCAN": 0.84, "HSE06": 0.94, "DD-PBE0": 0.98, "HISS": 1.2, "HSE06, relaxed": 0.93}, "barrier's_range_across_methods": {"eV": 0.36, "percent_of_their_mean": 37}, "zero-point_change_eV": -0.04, "rates": {"100 °C": {"prefactor_THz": 38.0, "log10_of_the_rate_per_second": {"DD-PBE0": 0.3, "HISS": -2.6}, "range_in_decades": 2.9}, "250 °C": {"prefactor_THz": 34.0, "log10_of_the_rate_per_second": {"DD-PBE0": 4.0, "HISS": 2.0}, "range_in_decades": 2.0}, "400 °C": {"prefactor_THz": 33.0, "log10_of_the_rate_per_second": {"DD-PBE0": 6.1, "HISS": 4.6}, "range_in_decades": 1.6}}, "notes": ["At the saddle, in r²SCAN, HSE06 and relaxed HSE06, the highest filled level lies over the conduction edge or within 0.3 eV of it, so in a larger cell the band may take its electrons."]}]}], "note_on_the_runs": "A run of rough relaxations has up to four, with the time of all and the steps of the longest.", "run_times": ["rough r²SCAN relaxations of a search, in our DFT code, 15 runs (152 atoms): 100 to 347 s each on 8 vCPUs (AMD EPYC).", "rough r²SCAN bands, with their saddles and descents, in our DFT code, 78 runs (152 atoms): 128 to 1,349 s each on 8 vCPUs (AMD EPYC).", "a rough r²SCAN saddle and its descents, in our DFT code, 2 runs (152 atoms): 299 to 338 s each on 4 vCPUs (AMD EPYC 9755).", "r²SCAN saddle search and single point, in our DFT code, 5 runs (152 atoms): 169 to 248 s each on 8 vCPUs (AMD EPYC, AMD EPYC 9755).", "single points in HSE06, DD-PBE0, HISS, with the search for lower states, in our DFT code, 2 runs (152 atoms): 34 s each on one H100.", "HSE06 saddle search and single point, in our DFT code (152 atoms): 25 s on one H100.", "r²SCAN relaxation and single point, in our DFT code, 4 runs (152 atoms): 132 to 230 s each on 8 vCPUs (AMD EPYC, AMD EPYC 9755).", "HSE06 relaxation and single point, in our DFT code (152 atoms): 19 s on one H100.", "the whole cell's rough r²SCAN force constants, by finite differences, in our DFT code, 5 runs (152 atoms): 123 to 131 s each on one H200.", "the whole cell's rough r²SCAN force constants, by finite differences, in our DFT code, 3 runs (152 atoms): 132 to 139 s each on one H100.", "single points in HSE06, DD-PBE0, HISS, with the search for lower states, in our DFT code, 6 runs (152 atoms): 32 to 77 s each on one H200.", "HSE06 saddle search and single point, in our DFT code, 3 runs (152 atoms): 20 to 28 s each on one H200.", "HSE06 relaxation and single point, in our DFT code, 3 runs (152 atoms): 17 to 20 s each on one H200.", "single points in r²SCAN, HSE06, DD-PBE0, HISS, with the search for lower states, in our DFT code, 4 runs (152 atoms): 35 to 48 s each on one H100."]}